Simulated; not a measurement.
{"formula": "LaSCl", "space_group": "P2_1/c", "property": "effective masses", "method": {"name": "r²SCAN+rVV10 without spin–orbit coupling or phonons, as the bare bands' conductivity masses, averaged over each edge's carriers at 300 K", "program": "The DFT code and BoltzTraP2 26.3.1", "known_error": "In our tests against HSE06 with spin–orbit coupling, r²SCAN's mean masses were 8% off for the electrons of 12 semiconductors and 13% off for the holes of nine, which were mostly too light."}, "notes": ["A carrier's mass is the harmonic mean over directions.", "The distance to the next band is the least at one k-point, among the states within 0.1 eV of the edge.", "Spin–orbit coupling splits a degenerate valence top, and can make the holes' density-of-states mass lighter.", "Values are capped at 50 mₑ. A heavier mass is only rough, and the interpolation's noise can make it far too light.", "Coordinates of k are in the reciprocal axes of the conventional cell.", "The remaining notes are on the crystal's structure and ground state.", "The gap in r²SCAN+rVV10 is typically 20 to 30% too narrow, by our tests."], "values": {"electron_mass_mₑ": 2.1, "electron_masses_by_direction_mₑ": {"along c": 0.95, "along b": 3.2, "normal to the bc plane": 21}, "electron_density_of_states_mass_mₑ": 4.8, "effective_density_of_conduction_states_at_300_K_per_cm3": 2.6e+20, "conduction_bottom_at": "near k = (0.45, 0.2, 0)", "distance_to_the_next_conduction_band_eV": 0.02, "hole_mass_mₑ": 1.3, "hole_masses_by_direction_mₑ": {"along c": 0.56, "along b": 1.8, "normal to the bc plane": "over 50"}, "hole_density_of_states_mass_mₑ": 4.5, "effective_density_of_valence_states_at_300_K_per_cm3": 2.4e+20, "valence_top_at": "zone-boundary point k = (0, 0.5, 0)", "distance_to_the_next_valence_band_eV": 0.0}, "structure": {"cell": {"a": 7.045, "b": 6.966, "c": 7.129, "beta": 101.69}, "sites": [["La", "4e", 0.1923, 0.0402, 0.2919], ["S", "4e", 0.0546, 0.7471, 0.5122], ["Cl", "4e", 0.4493, 0.191, 0.6438]], "relaxed_in": "r²SCAN+rVV10", "starting_structure": "a guess, made by putting other elements into another crystal's structure, and relaxing or resizing it with learned potentials"}, "ground_state": {"method": "r²SCAN+rVV10", "program": "dft", "energy_above_hull_meV_per_atom": 11, "magnetic_order": "none"}, "notes_on_the_results": {"notes": ["Holes, whose edge lies at the zone-boundary point k = (0, 0.5, 0): 0.56 mₑ along c, 1.84 along b and 64 normal to the bc plane, with a harmonic mean of 1.28. Their density-of-states mass, with all bands and valleys, is 4.48 mₑ. Two bands meet at the edge, to within 5 meV."]}, "run_times": {"this_property": ["r²SCAN+rVV10 single point with band energies, 5 runs (12 atoms, 36 k-points): from 11 s (bands at 271 k-points) to 29 s (bands at 320 k-points) on 16 vCPUs (Intel Xeon), summing to 94 s.", "r²SCAN+rVV10 single point with band energies, 2 runs (12 atoms, 36 k-points): 17 s (bands at 2 k-points) and 20 s (bands at 14 k-points) on 4 vCPUs (Intel Xeon).", "BoltzTraP2, band interpolation and Boltzmann transport (12 atoms, 8 bands, 561 irreducible k-points): 20 s on 4 vCPUs (AMD EPYC).", "Together these used 29 vCPU-minutes."]}}